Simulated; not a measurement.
{"title": "O dissolved in NiSi, between its sites and at its vacancies", "series": ["Light impurities in NiSi, at Ni vacancies", "Light impurities in NiSi, at Si vacancies", "Light impurities in NiSi, between the sites", "O in silicides, at vacancies", "O in silicides, between the sites"], "method": "Plane-wave PAW DFT in VASP 6.6.1, in a neutral periodic cell of the ideal crystal, of fixed size, with no spin–orbit coupling. The supercells have no spin, though PBEsol tested the guest's main structures for a moment. The learned potentials PET-MAD-S 1.6 and PET-OMAD-S 1.0 proposed structures and shaped the optimiser's steps, and give none of the values. r²SCAN relaxed them with quicker settings: a coarse 2×2×2 k-mesh, a smearing of 0.2 eV, a cutoff of 400 eV, and softer PAW datasets, some with fewer semicore shells. Those also gave the guest's force constants, by central differences with the host held still. Its final energies are single points at 500 eV, with the recommended or harder datasets, on a 5×5×5 mesh in the coarse mesh's density (Harris's energy), extrapolated from a smearing of 0.1 eV to none. For those each structure was given any symmetry that it had within 0.1 Å, and stretched to those datasets' lattice, which was relaxed at 800 eV. r²SCAN+rVV10, PBEsol and RPBE gave single points at those structures on the coarse mesh, stretched to each one's own lattice (for r²SCAN+rVV10 only to first order, by the pressure), and take r²SCAN's correction for the mesh and its force constants. Each relaxed its own gases and elements.", "search": "Each potential relaxed the guest from starts all over the crystal and within 2.8 Å of each vacancy, and shook the lowest forms. Forms with a neighbour of another element in the vacancy, and the guest at that neighbour's site, were also sought. r²SCAN screened the unlike low ones by single points, and relaxed the likeliest. A lower form can be missed, and the guest meets no other defect or guest. Twenty random cases were searched again, harder and from another seed but with the same potentials. They gave no lower interstitial, and one trap that was 0.04 eV lower. ", "definitions": "A solution energy is that of putting one guest atom in the crystal, in the lowest form found, and is positive where that costs energy. It's static unless it has the zero-point energies, of the guest and the gas alone. At a vacancy the guest may take the empty site or lie beside it, and the removed atom joins its own pure element (face-centred cubic Ni; diamond-cubic Si), so those energies are lower in a crystal that is poor in that element, and the sites are not for one equilibrium. A binding energy is that gained when an interstitial guest meets a vacancy that is already there. A solubility is the guests per host atom in equilibrium with 1 bar of each named gas, for an ideal gas and guests that don't meet. Above about −2 it only says how far the guest's activity must fall for the solution to be dilute, and any compound that the guest forms with the host would cap it. Values at a temperature count the guest's own harmonic vibrations and its equivalent places, but not the host's vibrations, expansion, melting or changes of phase, which can be worth a decade or two. A relaxation volume is the defect's swelling of the crystal at a fixed shape: the rise in the cell's pressure times its volume, over the bulk modulus for an even scaling of the perfect crystal. A free crystal's can differ much where the crystal is anisotropic or its atoms shift under pressure, and a small one even in sign. The strain energy is roughly what the even swelling would release, and hasn't been taken off.", "known_errors": "We found no sound measurement for this sort of guest and host, so these values are unchecked. In tests, a still finer mesh moved solution and binding energies by up to 0.07 eV (6%) in eight cases, harder datasets at 600 eV by up to 0.04 eV (1%) in six, and a self-consistent density moved five solution energies by up to 0.03 eV (1%). Seventeen metals' vacancies were within 3% of a second program's. The fine mesh's own correction can be 0.6 eV (20 to 60%), so the other methods, which borrow it, aren't wholly independent. The cell's size wasn't tested. Relaxation volumes come from the coarse mesh, and were up to 12% off for five interstitials, and probably about 20% for copper's vacancy, though one doubtful test gave 50%.", "host": {"name": "NiSi", "structure": "MnP type", "space_group": "Pnma (62)", "r²SCAN lattice constants, Å": [5.109, 3.343, 5.572], "r²SCAN bulk modulus, under a uniform stretch with no relaxation, GPa": 191, "supercell": "96 sites, about 11 Å or more from their images", "formation energy, eV per atom": {"r²SCAN": -0.48, "r²SCAN+rVV10": -0.49, "PBEsol": -0.59, "RPBE": -0.47}, "r²SCAN mean Bader charges, e": {"Ni": -0.55, "Si": 0.55}}, "forms": {"as an interstitial": {"solution energy, eV": {"from O₂ gas": {"static": {"r²SCAN": 0.0, "r²SCAN+rVV10": -0.06, "PBEsol": 0.06, "RPBE": 0.35}, "with zero-point energies": {"r²SCAN": 0.04, "r²SCAN+rVV10": -0.02, "PBEsol": 0.1, "RPBE": 0.38}}, "from H₂O, leaving H₂": {"static": {"r²SCAN": 2.49, "r²SCAN+rVV10": 2.43, "PBEsol": 2.7, "RPBE": 2.71}, "with zero-point energies": {"r²SCAN": 2.28, "r²SCAN+rVV10": 2.22, "PBEsol": 2.48, "RPBE": 2.51}}}, "agreement": "r²SCAN, r²SCAN+rVV10, PBEsol and RPBE put the static solution energy from O₂ gas from -0.06 to 0.35 eV, and differ on its sign.", "log₁₀ of the solubility in this form": {"under O₂": {"100 °C": {"r²SCAN": -5.2, "r²SCAN+rVV10": -4.4, "PBEsol": -6.1, "RPBE": -10.0}, "400 °C": {"r²SCAN": -4.9, "r²SCAN+rVV10": -4.5, "PBEsol": -5.6, "RPBE": -7.6}, "800 °C": {"r²SCAN": -4.8, "r²SCAN+rVV10": -4.5, "PBEsol": -5.2, "RPBE": -6.4}}, "under H₂O and H₂": {"100 °C": {"r²SCAN": -33.4, "r²SCAN+rVV10": -32.6, "PBEsol": -36.5, "RPBE": -36.7}, "400 °C": {"r²SCAN": -19.5, "r²SCAN+rVV10": -19.0, "PBEsol": -21.2, "RPBE": -21.3}, "800 °C": {"r²SCAN": -12.8, "r²SCAN+rVV10": -12.5, "PBEsol": -13.9, "RPBE": -14.0}}}, "r²SCAN's lowest form": {"form": "The guest lies 1.23 Å from the nearest site, which is one of Si.", "guest's nearest atoms' distances, Å": {"Si": [1.64], "Ni": [1.94, 2.01, 2.01]}, "guest's Bader charge, e": -1.43, "guest's Bader volume, Å³": 9.7, "quanta of the guest's vibrations, meV": [50, 53, 84], "relaxation volume, Å³": 11.3, "strain energy of the fixed cell, eV": 0.07, "atoms around the guest (x y z from it, Å)": "Si 1.64 0.00 0.00; Ni -0.52 0.00 -1.87; Ni -0.44 -1.85 0.66; Ni -0.44 1.85 0.66; Si -1.35 0.00 1.85; Si -2.07 -1.73 -1.03; Si -2.07 1.73 -1.03; Ni 2.10 0.00 -2.27; Ni 2.23 -1.75 1.24; Ni 2.23 1.75 1.24; Si 0.53 -1.71 2.76; Si 0.53 1.71 2.76; Si 0.51 -1.70 -2.90; Si 0.51 1.70 -2.90"}, "other low forms": [{"static energy over that form, eV": {"r²SCAN": 0.01, "r²SCAN+rVV10": 0.01, "PBEsol": -0.1, "RPBE": -0.08}, "in r²SCAN": {"form": "The guest lies 1.17 Å from the nearest site, which is one of Ni. Site with no atom of its own within 0.7 Å: Ni (1.2 Å from the guest). An atom of Ni (2.9 Å from the guest) lies off the sites, or shares one.", "guest's nearest atoms' distances, Å": {"Si": [1.74, 1.8, 1.8]}, "guest's Bader charge, e": -1.72, "guest's Bader volume, Å³": 10.9, "quanta of the guest's vibrations, meV": [46, 57, 71], "relaxation volume, Å³": 10.9, "strain energy of the fixed cell, eV": 0.06, "atoms around the guest (x y z from it, Å)": "Si 1.16 0.00 -1.29; Si -0.91 1.55 -0.06; Si -0.91 -1.56 -0.06; Ni -2.61 0.00 0.54; Ni 2.76 0.00 0.46; Ni 1.32 0.00 2.54; Ni 0.01 1.72 -2.35; Ni 0.01 -1.72 -2.35; Si -1.43 0.00 2.60; Si 1.70 1.90 1.70; Si 1.70 -1.90 1.70; Si -1.59 0.00 -2.88; Ni -2.54 1.65 -1.61; Ni -2.54 -1.65 -1.61; Ni 0.02 -3.29 1.13; Ni 0.02 3.29 1.13; Ni 2.56 1.74 -1.61; Ni 2.56 -1.74 -1.61"}}, {"static energy over that form, eV": {"r²SCAN": 0.16, "r²SCAN+rVV10": 0.16, "PBEsol": 0.09, "RPBE": 0.04}, "in r²SCAN": {"form": "The guest lies 1.32 Å from the nearest site, which is one of Si.", "guest's nearest atoms' distances, Å": {"Si": [1.66, 1.7], "Ni": [1.85]}, "guest's Bader charge, e": -1.6, "guest's Bader volume, Å³": 9.9, "quanta of the guest's vibrations, meV": [32, 76, 91], "relaxation volume, Å³": 11.9, "strain energy of the fixed cell, eV": 0.07, "atoms around the guest (x y z from it, Å)": "Si 0.83 -1.42 0.19; Si -1.12 0.55 1.15; Ni -0.16 0.93 -1.59; Si 0.88 2.41 -0.11; Ni -0.05 -1.21 2.34; Ni 2.48 0.72 -0.70; Si -1.72 -1.01 -1.97; Ni -2.72 0.64 -0.66; Ni -0.15 -2.79 -1.34; Si -1.07 -2.76 0.91; Ni -0.05 2.32 2.11; Ni 2.54 -1.10 1.52; Si 1.53 0.60 2.72; Ni -2.63 -1.07 1.48; Si 1.57 0.65 -2.91"}}]}, "at the Ni vacancy": {"lone vacancy's formation energy, eV": {"r²SCAN": 2.09, "r²SCAN+rVV10": 2.12, "PBEsol": 2.08, "RPBE": 1.93}, "solution energy, with the making of the vacancy, eV": {"from O₂ gas": {"static": {"r²SCAN": -0.08, "r²SCAN+rVV10": -0.15, "PBEsol": 0.01, "RPBE": 0.27}, "with zero-point energies": {"r²SCAN": -0.04, "r²SCAN+rVV10": -0.11, "PBEsol": 0.05, "RPBE": 0.32}}, "from H₂O, leaving H₂": {"static": {"r²SCAN": 2.41, "r²SCAN+rVV10": 2.34, "PBEsol": 2.65, "RPBE": 2.64}, "with zero-point energies": {"r²SCAN": 2.19, "r²SCAN+rVV10": 2.12, "PBEsol": 2.44, "RPBE": 2.44}}}, "binding energy, eV": {"static": {"r²SCAN": 2.17, "r²SCAN+rVV10": 2.21, "PBEsol": 2.13, "RPBE": 2.0}, "with zero-point energies": {"r²SCAN": 2.17, "r²SCAN+rVV10": 2.21, "PBEsol": 2.13, "RPBE": 2.0}}, "agreement": "r²SCAN, r²SCAN+rVV10, PBEsol and RPBE put the static binding energy from 2.00 to 2.21 eV, a spread of 10% of r²SCAN's value.", "log₁₀ of the vacancies per host atom that would trap half of the guests": {"100 °C": {"r²SCAN": -29.4, "r²SCAN+rVV10": -29.9, "PBEsol": -29.0, "RPBE": -27.3}, "400 °C": {"r²SCAN": -16.3, "r²SCAN+rVV10": -16.6, "PBEsol": -16.1, "RPBE": -15.1}, "800 °C": {"r²SCAN": -10.2, "r²SCAN+rVV10": -10.4, "PBEsol": -10.1, "RPBE": -9.4}}, "in r²SCAN": {"form": "The guest lies 1.16 Å from the nearest site, which is one of Ni. Site with no atom of its own within 0.7 Å: Ni (1.2 Å from the guest).", "guest's nearest atoms' distances, Å": {"Si": [1.74, 1.79, 1.79]}, "guest's Bader charge, e": -1.74, "guest's Bader volume, Å³": 11.0, "quanta of the guest's vibrations, meV": [46, 60, 71], "relaxation volume, Å³": 1.4, "strain energy of the fixed cell, eV": 0.0, "atoms around the guest (x y z from it, Å)": "Si -1.15 0.00 -1.30; Si 0.93 -1.53 -0.05; Si 0.93 1.53 -0.05; Ni 2.63 0.00 0.52; Ni -2.74 0.00 0.49; Ni -0.01 -1.71 -2.37; Ni -0.01 1.71 -2.37; Si -1.70 -1.64 1.76; Si -1.70 1.64 1.76; Si 1.53 0.00 2.59; Si 1.58 0.00 -2.91; Ni -0.06 -3.21 1.14; Ni -0.06 3.21 1.14; Ni 2.54 -1.64 -1.62; Ni 2.54 1.64 -1.62; Ni -2.56 -1.72 -1.63; Ni -2.56 1.72 -1.63"}}, "at the Si vacancy": {"lone vacancy's formation energy, eV": {"r²SCAN": 1.69, "r²SCAN+rVV10": 1.82, "PBEsol": 2.12, "RPBE": 1.55}, "solution energy, with the making of the vacancy, eV": {"from O₂ gas": {"static": {"r²SCAN": 0.59, "r²SCAN+rVV10": 0.62, "PBEsol": 1.07, "RPBE": 0.99}, "with zero-point energies": {"r²SCAN": 0.62, "r²SCAN+rVV10": 0.65, "PBEsol": 1.1, "RPBE": 1.02}}, "from H₂O, leaving H₂": {"static": {"r²SCAN": 3.08, "r²SCAN+rVV10": 3.11, "PBEsol": 3.71, "RPBE": 3.35}, "with zero-point energies": {"r²SCAN": 2.85, "r²SCAN+rVV10": 2.89, "PBEsol": 3.49, "RPBE": 3.14}}}, "binding energy, eV": {"static": {"r²SCAN": 1.09, "r²SCAN+rVV10": 1.14, "PBEsol": 1.1, "RPBE": 0.91}, "with zero-point energies": {"r²SCAN": 1.11, "r²SCAN+rVV10": 1.15, "PBEsol": 1.11, "RPBE": 0.91}}, "agreement": "r²SCAN, r²SCAN+rVV10, PBEsol and RPBE put the static binding energy from 0.91 to 1.14 eV, a spread of 21% of r²SCAN's value.", "log₁₀ of the vacancies per host atom that would trap half of the guests": {"100 °C": {"r²SCAN": -15.1, "r²SCAN+rVV10": -15.7, "PBEsol": -15.4, "RPBE": -12.7}, "400 °C": {"r²SCAN": -8.4, "r²SCAN+rVV10": -8.8, "PBEsol": -8.7, "RPBE": -7.1}, "800 °C": {"r²SCAN": -5.3, "r²SCAN+rVV10": -5.5, "PBEsol": -5.5, "RPBE": -4.5}}, "in r²SCAN": {"form": "The guest lies 1.44 Å from the nearest site, which is one of Si. Site with no atom of its own within 0.7 Å: Si (1.4 Å from the guest).", "guest's nearest atoms' distances, Å": {"Si": [1.73], "Ni": [1.98, 1.99, 1.99]}, "guest's Bader charge, e": -1.36, "guest's Bader volume, Å³": 10.9, "quanta of the guest's vibrations, meV": [37, 57, 63], "relaxation volume, Å³": 1.8, "strain energy of the fixed cell, eV": 0.0, "atoms around the guest (x y z from it, Å)": "Si -1.11 0.00 -1.33; Ni -0.31 0.00 1.96; Ni -0.24 -1.96 -0.27; Ni -0.24 1.96 -0.27; Si -1.92 -1.75 1.33; Si -1.92 1.75 1.33; Si 0.68 -1.74 -2.41; Si 0.68 1.74 -2.41; Ni 2.38 -1.75 -0.93; Ni 2.38 1.75 -0.93; Ni -2.76 -1.67 -0.87; Ni -2.76 1.67 -0.87; Ni 2.26 0.00 2.64"}}}, "run_times": ["a perfect crystal, relaxed in r²SCAN in VASP, 4 runs (1 to 8 atoms): 64 to 976 s each on 32 vCPUs (AMD EPYC, Intel Xeon).", "a perfect crystal, relaxed in PBEsol in VASP, 3 runs (1 to 8 atoms): 35 to 882 s each on 32 vCPUs (AMD EPYC, Intel Xeon).", "a perfect crystal, relaxed in RPBE in VASP, 3 runs (1 to 8 atoms): 33 to 1,000 s each on 32 vCPUs (AMD EPYC, Intel Xeon).", "a perfect crystal, relaxed in r²SCAN+rVV10 in VASP, 3 runs (1 to 8 atoms): 77 to 1,468 s each on 32 vCPUs (AMD EPYC, Intel Xeon).", "a reference gas, relaxed in r²SCAN in VASP, with its vibrations, 3 runs (2 to 3 atoms): 197 to 478 s each on 16 vCPUs (AMD EPYC).", "a reference gas, relaxed in PBEsol in VASP, with its vibrations, 3 runs (2 to 3 atoms): 195 to 297 s each on 16 vCPUs (AMD EPYC, Intel Xeon).", "a reference gas, relaxed in RPBE in VASP, with its vibrations, 3 runs (2 to 3 atoms): 90 to 297 s each on 16 vCPUs (AMD EPYC, Intel Xeon).", "a reference gas, relaxed in r²SCAN+rVV10 in VASP, with its vibrations, 3 runs (2 to 3 atoms): 550 to 1,077 s each on 16 vCPUs (AMD EPYC).", "single points in r²SCAN and r²SCAN+rVV10 in VASP, with Bader charges by critic2, and r²SCAN's levels on the fine mesh, 13 runs (95 to 97 atoms): 2,378 to 6,024 s each on 32 vCPUs (AMD EPYC, Intel Xeon).", "a PBEsol single point in VASP, on the coarse mesh, 13 runs (95 to 97 atoms): 345 to 658 s each on 16 vCPUs (AMD EPYC, Intel Xeon).", "a RPBE single point in VASP, on the coarse mesh, 13 runs (95 to 97 atoms): 410 to 787 s each on 16 vCPUs (AMD EPYC, Intel Xeon).", "a search for forms and paths with the learned potential PET-MAD-S 1.6, which only proposes structures (97 atoms): 2,269 s on 8 vCPUs (AMD EPYC).", "a search for forms and paths with the learned potential PET-OMAD-S 1.0, which only proposes structures (97 atoms): 1,877 s on 8 vCPUs (AMD EPYC).", "the choice of the next runs, with any further paths from the learned potential PET-MAD-S 1.6, 11 runs: 2 to 125 s each on 4 vCPUs (AMD EPYC, Intel Xeon).", "a r²SCAN single point in VASP, to screen a proposed structure, 61 runs (95 to 97 atoms): 399 to 1,864 s each on 16 vCPUs (AMD EPYC, Intel Xeon).", "a r²SCAN relaxation in VASP, with the guest's force constants, 6 runs (96 to 97 atoms): 1,380 to 4,166 s each on 32 vCPUs (AMD EPYC, Intel Xeon).", "a r²SCAN search for a saddle in VASP, with the guest's force constants and a descent to its ends, 9 runs (97 atoms): 1,978 to 6,130 s each on 32 vCPUs (AMD EPYC, Intel Xeon).", "a r²SCAN search for a saddle in VASP, from an elastic band, with the guest's force constants and a descent to its ends, 3 runs (97 atoms): 3,295 to 26,269 s each on 32 vCPUs (AMD EPYC).", "PBEsol single points in VASP, with and without spin, 4 runs (96 to 97 atoms): 1,110 to 1,562 s each on 16 vCPUs (AMD EPYC, Intel Xeon).", "a search for single sites' forms with the learned potential PET-MAD-S 1.6, which only proposes structures, 2 runs (95 atoms): 472 to 602 s each on 4 vCPUs (AMD EPYC).", "a search for single sites' forms with the learned potential PET-OMat-S 1.0, which only proposes structures, 2 runs (95 atoms): 325 to 388 s each on 4 vCPUs (AMD EPYC).", "a r²SCAN relaxation in VASP, 2 runs (95 atoms): 648 to 865 s each on 32 vCPUs (AMD EPYC).", "a search for the guest's forms at a vacancy with the learned potential PET-MAD-S 1.6, which only proposes structures, 4 runs (96 atoms): 207 to 541 s each on 8 vCPUs (AMD EPYC).", "a search for the guest's forms at a vacancy with the learned potential PET-OMAD-S 1.0, which only proposes structures, 2 runs (96 atoms): 87 to 146 s each on 8 vCPUs (AMD EPYC, Intel Xeon)."]}